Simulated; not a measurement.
{"material": "Pnma Ca₂Sn(101) on I4/mcm RbN₃(101)", "family": "junctions of semiconductors and insulators", "design": {"substrate": "RbN3", "film": "Ca2Sn", "fit": 1}, "method": "One abrupt interface between two stoichiometric slabs in vacuum, at 0 K, with the film strained to the substrate. Indices are on the axes of each space group's standard setting. Each crystal was relaxed beforehand in r²SCAN+rVV10 in VASP. The learned potential PET-MAD ranked its faces and endings, and with D3 chose the arrangement, and but for magnetic metals and some other magnets set the film's thinning and inner displacements and each slab's far face, which DFT holds as they are. r²SCAN+rVV10 in our DFT code (PAW, 480 eV, dipole correction) relaxed up to 6 Å on each side of the interface, and the same atoms of each slab alone, for up to three pairs of endings. The values are those of the pair with the highest work of separation less the cost of its two cuts, which is the potential's less what the bare slabs gain in DFT. Band edges are those of the unstrained bulk crystals in HSE06, plus any spin–orbit shift from r²SCAN in VASP, lined up by the atoms' potentials in each slab's middle, and followed to the interface along any field there.", "check_against_measurements": {"summary": "The valence offsets were compared with published measurements on 103 pairs, whatever face was measured, and the conduction offsets on 40, many of them derived from measured gaps. They were 0.91 and 0.93 eV off (root mean square). Half of the valence offsets were within 0.38 eV, but 19 missed by over 1 eV, and the worst by 3.9 eV. Sorted afterwards, those with a face that is said to be made neutral by a partly filled plane, or with a warning of a field, did no better than predicting no change, and those with a gap of over 6 eV were about 1.2 eV off. The work and the dipole are unchecked. About a fifth of the library was added after this comparison: most of its magnets, ordered alloys and semimetals, every crystal of over 24 atoms, and those with Pr, Nd or a noble gas.", "properties": {"valence offset": {"bar": "missed, with a mean error in a change of 0.92 eV, against a bar of 0.35 and 1.76 for predicting no change", "least_change_taken_as_resolved": "0.95 eV"}, "conduction offset": {"bar": "missed, with a mean error in a change of 0.70 eV, against a bar of 0.35 and 1.42 for predicting no change", "least_change_taken_as_resolved": "0.95 eV"}}}, "warnings": ["Nothing tests how far the two crystals would react in time, or whether this interface could be grown. Other faces, endings or oxygen contents can give very different values."], "caution": "Some of these results are doubtful; see the notes after them.", "substrate": {"formula": "RbN3", "space_group": "I4/mcm", "lattice_lengths_A": [6.255, 6.255, 7.357], "face": "(101)", "cells_in_the_ending": 2, "outer_planes_before_relaxing": "Rb, N₂ at 0.6 Å, N₂ at 1.2 Å, N₂ at 1.8 Å", "on_the_relaxed_bare_face": "each element's outermost atom lies at a depth of 0.0 Å for Rb and 0.3 Å for N", "hse06_gap_eV": 5.56, "r2scan_rvv10_gap_without_spin_orbit_coupling_eV": 4.67, "spin_orbit_coupling_included": true, "bare_ionisation_energy_eV": 5.03, "bare_electron_affinity_eV": -0.53}, "film": {"formula": "Ca2Sn", "space_group": "Pnma", "lattice_lengths_A": [7.907, 5.04, 9.531], "face": "(101)", "cells_in_the_ending": 1, "outer_planes_before_relaxing": "CaSn, Ca at 0.4 Å, Ca at 0.8 Å, Sn at 1.3 Å", "on_the_relaxed_bare_face": "each element's outermost atom lies at a depth of 0.0 Å for Ca and 0.1 Å for Sn", "note": "The lattice lengths are the unstrained crystal's, and the bare levels the strained film's.", "hse06_gap_eV": 0.38, "r2scan_rvv10_gap_without_spin_orbit_coupling_eV": 0.31, "spin_orbit_coupling_included": true, "bare_ionisation_energy_eV": 3.07, "bare_electron_affinity_eV": 2.69}, "fit": "2 cells of Ca₂Sn(101) on 4 of RbN₃(101), with [010] along [10-1], in 120.8 Å² and 224 atoms; the film is strained by +1.0% and −4.2% in the plane and +1.9% along its normal", "values": {"valence_offset_eV": 4.3, "conduction_offset_eV": -0.88, "work_of_separation_J_per_m2": 0.56, "shortest_distance_across_A": 2.44, "interface_dipole_eV": 2.34, "alignment": "straddling (type I), with the lower conduction edge in Ca₂Sn and the higher valence edge in Ca₂Sn"}, "standard_errors": {"work_of_separation_J_per_m2": 0.02, "valence_offset_eV": 0.08, "conduction_offset_eV": 0.08, "interface_dipole_eV": 0.7, "shortest_distance_across_A": 0.02}, "definitions": {"valence_offset_eV": "The film's valence edge less the substrate's.", "conduction_offset_eV": "The film's conduction edge less the substrate's.", "work_of_separation_J_per_m2": "The energy to part the interface into two relaxed slabs, with the film still strained.", "shortest_distance_across_A": "The shortest distance between an atom of the substrate and one of the film.", "interface_dipole_eV": "How far joining raises the film's levels against the substrate's, from where a common vacuum level puts them.", "standard_errors": "Rough allowances for tied endings, a field in a slab, charge in r²SCAN's bands or a semimetal's gap on the k-mesh. They aren't statistical, and leave out the method's own error."}, "search": ["the learned potential PET-MAD, with D3's dispersion, relaxed 32 placings of 2 pairs of endings, and has a work of separation of 0.82 J/m² for this one", "RbN₃(101) is made neutral by a partly filled outer plane, and ends, before relaxing and in 2 cells of its face, in Rb, N₂ at 0.6 Å, N₂ at 1.2 Å, N₂ at 1.8 Å", "Ca₂Sn ends, before relaxing and in one cell of its face, in CaSn, Ca at 0.4 Å, Ca at 0.8 Å, Sn at 1.3 Å"], "other_endings": ["in the same DFT with RbN₃ ending in N, N at 0.6 Å, N at 1.3 Å, Rb₂ at 1.8 Å, which ranks 0.02 J/m² behind: valence offset +4.14 eV, conduction offset −1.03 eV, dipole +0.93 eV and work of separation 0.53 J/m², with a bare ionisation energy of 6.28 eV for RbN₃ and Ca–N nearest across (its joined cell's furthest atom, of N, moved 2.75 Å; less sure, for a rearranged joined cell)", "another pair of endings ties with the first, in this ranking or in the potential's alone, so its values could have come first"], "bonding": "shortest distance across 2.44 Å (Ca–N, the film's atom first); contacts within 1.17 times their covalent radii and 0.7 Å of both atoms' shortest: Ca–N 5.8 per nm² at 2.44–2.78 Å, Sn–Rb 2.5 per nm² at 3.45–3.66 Å, Ca–Rb 0.8 per nm² at 4.06 Å", "structure": {"cell_A": [[-8.105, 5.25, 0.0], [-6.801, -10.5, 0.0], [0.0, 0.0, 57.6]], "symbols": "Rb N N N N N N Rb Rb N N N N N N Rb Rb N N N N N N Rb Rb N N N N N N Rb Rb N N N N N N Rb Rb N N N N N N Rb Rb N N N N N N Rb Rb N N N N N N Rb Rb N N N N N N Rb Rb N N N N N N Rb Rb N N N N N N Rb Rb N N N N N N Rb Rb N N N N N N Rb Rb N N N N N N Rb Rb N N N N N N Rb Rb N N N N N N Rb Sn Ca Ca Ca Sn Ca Ca Sn Ca Ca Ca Sn Sn Ca Ca Ca Sn Ca Ca Sn Ca Ca Ca Sn Sn Ca Ca Ca Sn Ca Ca Sn Ca Ca Ca Sn Sn Ca Ca Ca Sn Ca Ca Sn Ca Ca Ca Sn Sn Ca Ca Ca Sn Ca Ca Sn Ca Ca Ca Sn Sn Ca Ca Ca Sn Ca Ca Sn Ca Ca Ca Sn Sn Ca Ca Ca Sn Ca Ca Sn Ca Ca Ca Sn Sn Ca Ca Ca Sn Ca Ca Sn Ca Ca Ca Sn", "substrate_atoms": 128, "positions_from_the_learned_potential_A": [[-4.64, -4.07, 6.64], [-1.24, -1.64, 6.99], [-6.62, -2.23, 7.32], [-7.56, -2.52, 7.96], [-1.94, -2.26, 7.69], [-5.11, 2.44, 8.6], [-2.66, -2.87, 8.39], [-10.52, -0.66, 9.08], [-4.95, -0.49, 9.06], [-1.97, 0.34, 9.46], [-7.72, 0.23, 9.82], [-5.36, -3.95, 10.14], [-7.72, 1.27, 10.36], [-5.35, -2.99, 10.82], [-7.73, 2.32, 10.9], [-2.47, -2.1, 11.41], [-8.24, -2.14, 11.52], [-10.21, 0.15, 12.04], [-4.45, 0.14, 12.04], [-5.36, -0.26, 12.68], [-11.11, -0.26, 12.68], [-6.27, -0.66, 13.31], [-0.51, -0.66, 13.31], [-8.23, 1.61, 13.87], [-5.88, -3.64, 13.87], [-3.0, -2.78, 14.42], [-5.36, 2.47, 14.42], [-3.0, -1.78, 15.06], [-8.76, -1.78, 15.06], [-3.0, -0.78, 15.7], [-8.76, -0.78, 15.7], [-3.53, -5.17, 16.25], [-5.88, 0.08, 16.25], [-7.85, 2.35, 16.8], [-5.5, -2.9, 16.8], [-6.4, -3.3, 17.44], [-8.76, 1.95, 17.44], [-3.91, 1.54, 18.08], [-9.67, 1.54, 18.08], [-9.28, -1.44, 18.63], [-3.53, -1.44, 18.63], [-0.65, -0.57, 19.19], [-6.4, -0.57, 19.19], [-4.05, -4.83, 19.82], [-6.4, 0.42, 19.82], [-4.05, -3.84, 20.47], [-6.4, 1.4, 20.48], [-9.28, 2.3, 20.96], [-10.32, -8.2, 21.02], [-8.76, -0.67, 21.65], [-3.14, -0.69, 22.08], [-4.11, -1.19, 22.53], [-9.71, -1.16, 22.13], [-5.07, -1.7, 22.99], [-7.4, 3.68, 22.8], [-6.92, 0.77, 23.39], [-4.42, -4.81, 23.25], [-9.81, 1.53, 24.36], [-4.38, 0.68, 25.69], [-9.43, 2.42, 25.02], [-6.85, -4.1, 25.99], [-9.11, 3.33, 25.69], [-6.42, -4.02, 27.1], [-4.07, -2.14, 25.7], [-8.04, -9.32, 6.64], [-4.64, -6.89, 6.99], [-10.02, -7.48, 7.32], [-10.96, -7.77, 7.96], [-5.34, -7.51, 7.69], [-8.51, -2.81, 8.6], [-6.06, -8.12, 8.39], [-7.12, 4.59, 9.08], [-8.35, -5.74, 9.06], [-5.37, -4.91, 9.46], [-11.12, -5.02, 9.82], [-8.76, -9.2, 10.14], [-11.12, -3.98, 10.36], [-8.75, -8.24, 10.82], [-11.13, -2.93, 10.9], [-5.88, -7.35, 11.41], [-4.84, 3.11, 11.52], [-13.61, -5.1, 12.04], [-7.86, -5.11, 12.04], [-8.76, -5.51, 12.68], [-14.51, -5.51, 12.68], [-9.67, -5.91, 13.31], [-3.91, -5.91, 13.31], [-11.63, -3.64, 13.87], [-9.28, -8.89, 13.87], [-6.4, -8.03, 14.42], [-8.76, -2.78, 14.42], [-6.4, -7.03, 15.06], [-12.16, -7.03, 15.06], [-6.4, -6.03, 15.7], [-12.16, -6.03, 15.7], [-6.93, -10.42, 16.25], [-9.28, -5.17, 16.25], [-11.25, -2.9, 16.8], [-8.9, -8.15, 16.8], [-9.81, -8.55, 17.44], [-12.16, -3.3, 17.44], [-7.31, -3.71, 18.08], [-13.07, -3.71, 18.08], [-12.68, -6.69, 18.63], [-6.93, -6.69, 18.63], [-4.05, -5.82, 19.19], [-9.81, -5.82, 19.19], [-7.45, -10.08, 19.82], [-9.81, -4.83, 19.82], [-7.45, -9.1, 20.49], [-9.8, -3.85, 20.48], [-12.67, -2.98, 20.83], [-6.9, -2.97, 20.92], [-12.35, -5.83, 21.74], [-6.53, -5.96, 21.65], [-7.44, -6.38, 22.26], [-6.48, 4.17, 22.27], [-8.35, -6.8, 22.88], [-10.66, -1.65, 22.62], [-10.55, -4.38, 23.5], [-1.04, 0.62, 23.72], [-12.34, -1.93, 25.29], [-7.26, -4.15, 24.91], [-11.97, -1.58, 26.32], [-4.29, 1.53, 24.87], [-11.61, -1.23, 27.42], [-4.2, 2.35, 24.04], [-8.98, -6.58, 25.63], [-4.9, 0.23, 50.91], [-5.66, 3.5, 50.96], [-6.61, -2.4, 50.41], [-10.36, -3.75, 50.35], [-9.29, -6.53, 49.69], [-7.37, 0.86, 49.26], [-3.99, 1.64, 48.25], [-8.99, -1.63, 48.18], [-8.0, -4.54, 47.54], [-11.5, -5.51, 47.03], [-5.89, -1.29, 46.72], [-6.5, 2.2, 46.48], [-8.96, -6.02, 44.91], [-9.55, -2.5, 44.79], [-3.98, 1.65, 44.48], [-7.51, 0.65, 44.03], [-6.49, -2.22, 43.47], [-11.47, -5.46, 43.17], [-8.04, -4.6, 42.13], [-6.21, 2.66, 41.83], [-5.2, -0.22, 41.27], [-8.73, -1.21, 40.82], [-9.96, -7.56, 40.51], [-10.55, -4.04, 40.39], [-6.19, -1.74, 38.71], [-6.78, 1.78, 38.59], [-8.01, -4.57, 38.27], [-11.53, -5.57, 37.83], [-3.72, 2.06, 37.27], [-8.7, -1.18, 36.96], [-5.26, -0.32, 35.93], [-10.24, -3.56, 35.63], [-9.23, -6.44, 35.07], [-5.96, 3.07, 34.62], [-7.18, -3.28, 34.3], [-7.77, 0.24, 34.19], [-10.24, -7.98, 32.59], [-10.82, -4.5, 32.37], [-5.25, -0.29, 32.01], [-8.75, -1.25, 31.58], [-7.75, -4.14, 31.02], [-5.93, 3.09, 30.75], [-9.32, -6.56, 29.8], [-7.45, 0.7, 29.4], [-6.45, -2.21, 28.78], [-10.33, -3.1, 28.71], [-4.34, 1.14, 28.04], [-11.76, -5.88, 28.06], [-8.95, 2.86, 50.91], [-1.61, 0.88, 50.96], [-10.66, 0.23, 50.41], [-6.3, -6.37, 50.35], [-13.34, -3.91, 49.69], [-3.32, -1.77, 49.26], [-8.05, 4.26, 48.25], [-4.94, -4.26, 48.18], [-12.05, -1.92, 47.54], [-7.45, -8.14, 47.03], [-9.94, 1.34, 46.72], [-2.45, -0.42, 46.48], [-13.01, -3.4, 44.91], [-5.5, -5.12, 44.79], [-8.03, 4.28, 44.48], [-3.45, -1.97, 44.03], [-10.55, 0.4, 43.47], [-7.42, -8.09, 43.17], [-12.09, -1.97, 42.13], [-2.16, 0.04, 41.83], [-9.25, 2.41, 41.27], [-4.68, -3.84, 40.82], [-14.01, -4.93, 40.51], [-6.49, -6.66, 40.39], [-10.24, 0.88, 38.71], [-2.72, -0.84, 38.59], [-12.06, -1.94, 38.27], [-7.48, -8.19, 37.83], [-7.77, 4.68, 37.27], [-4.65, -3.81, 36.96], [-9.32, 2.31, 35.93], [-6.19, -6.18, 35.63], [-13.28, -3.81, 35.07], [-1.9, 0.44, 34.62], [-11.24, -0.65, 34.3], [-3.72, -2.38, 34.19], [-14.3, -5.4, 32.62], [-6.82, -7.11, 32.36], [-9.29, 2.33, 32.0], [-4.69, -3.88, 31.61], [-11.83, -1.55, 31.15], [-1.9, 0.44, 30.8], [-13.43, -4.04, 29.9], [-3.42, -1.92, 29.44], [-10.44, 0.5, 28.71], [-5.81, -5.91, 28.66], [-8.37, 3.81, 27.9], [-7.71, -8.6, 28.16]], "relaxed_positions_A": [[-4.64, -4.07, 6.64], [-1.24, -1.64, 6.99], [-6.62, -2.23, 7.32], [-7.56, -2.52, 7.96], [-1.94, -2.26, 7.69], [-5.11, 2.44, 8.6], [-2.66, -2.87, 8.39], [-10.52, -0.66, 9.08], [-4.95, -0.49, 9.06], [-1.97, 0.34, 9.46], [-7.72, 0.23, 9.82], [-5.36, -3.95, 10.14], [-7.72, 1.27, 10.36], [-5.35, -2.99, 10.82], [-7.73, 2.32, 10.9], [-2.47, -2.1, 11.41], [-8.24, -2.14, 11.52], [-10.21, 0.15, 12.04], [-4.45, 0.14, 12.04], [-5.36, -0.26, 12.68], [-11.11, -0.26, 12.68], [-6.27, -0.66, 13.31], [-0.51, -0.66, 13.31], [-8.23, 1.61, 13.87], [-5.88, -3.64, 13.87], [-3.0, -2.78, 14.42], [-5.36, 2.47, 14.42], [-3.0, -1.78, 15.06], [-8.76, -1.78, 15.06], [-3.0, -0.78, 15.7], [-8.76, -0.78, 15.7], [-3.53, -5.17, 16.25], [-5.88, 0.08, 16.25], [-7.85, 2.35, 16.8], [-5.5, -2.9, 16.8], [-6.4, -3.3, 17.44], [-8.76, 1.95, 17.44], [-3.91, 1.54, 18.08], [-9.67, 1.54, 18.08], [-9.28, -1.44, 18.63], [-3.53, -1.44, 18.63], [-0.65, -0.57, 19.19], [-6.4, -0.57, 19.19], [-4.05, -4.83, 19.82], [-6.4, 0.42, 19.82], [-4.05, -3.84, 20.47], [-6.4, 1.41, 20.47], [-9.29, 2.31, 21.04], [-10.3, -8.19, 21.06], [-8.71, -0.62, 21.6], [-3.13, -0.67, 21.9], [-4.08, -1.14, 22.43], [-9.71, -1.08, 22.03], [-5.02, -1.6, 22.96], [-7.38, 3.74, 22.76], [-6.95, 0.84, 23.65], [-4.47, -4.81, 23.34], [-9.93, 1.7, 24.05], [-4.4, 0.7, 25.66], [-9.48, 2.47, 24.81], [-6.84, -4.07, 25.83], [-9.07, 3.25, 25.59], [-6.4, -4.03, 26.93], [-4.09, -2.13, 25.77], [-8.04, -9.32, 6.64], [-4.64, -6.89, 6.99], [-10.02, -7.48, 7.32], [-10.96, -7.77, 7.96], [-5.34, -7.51, 7.69], [-8.51, -2.81, 8.6], [-6.06, -8.12, 8.39], [-7.12, 4.59, 9.08], [-8.35, -5.74, 9.06], [-5.37, -4.91, 9.46], [-11.12, -5.02, 9.82], [-8.76, -9.2, 10.14], [-11.12, -3.98, 10.36], [-8.75, -8.24, 10.82], [-11.13, -2.93, 10.9], [-5.88, -7.35, 11.41], [-4.84, 3.11, 11.52], [-13.61, -5.1, 12.04], [-7.86, -5.11, 12.04], [-8.76, -5.51, 12.68], [-14.51, -5.51, 12.68], [-9.67, -5.91, 13.31], [-3.91, -5.91, 13.31], [-11.63, -3.64, 13.87], [-9.28, -8.89, 13.87], [-6.4, -8.03, 14.42], [-8.76, -2.78, 14.42], [-6.4, -7.03, 15.06], [-12.16, -7.03, 15.06], [-6.4, -6.03, 15.7], [-12.16, -6.03, 15.7], [-6.93, -10.42, 16.25], [-9.28, -5.17, 16.25], [-11.25, -2.9, 16.8], [-8.9, -8.15, 16.8], [-9.81, -8.55, 17.44], [-12.16, -3.3, 17.44], [-7.31, -3.71, 18.08], [-13.07, -3.71, 18.08], [-12.68, -6.69, 18.63], [-6.93, -6.69, 18.63], [-4.05, -5.82, 19.19], [-9.81, -5.82, 19.19], [-7.45, -10.08, 19.82], [-9.81, -4.83, 19.82], [-7.45, -9.09, 20.47], [-9.8, -3.84, 20.47], [-12.71, -2.97, 20.89], [-6.9, -2.96, 21.05], [-12.33, -5.81, 21.66], [-6.52, -5.93, 21.56], [-7.45, -6.31, 22.18], [-6.46, 4.21, 22.21], [-8.37, -6.69, 22.8], [-10.7, -1.54, 22.46], [-10.57, -4.25, 23.61], [-0.97, 0.64, 24.04], [-12.26, -1.93, 25.15], [-7.26, -4.11, 24.74], [-11.95, -1.57, 26.21], [-4.25, 1.46, 24.77], [-11.67, -1.22, 27.32], [-4.11, 2.22, 23.89], [-9.05, -6.55, 25.67], [-4.94, 0.15, 50.87], [-5.7, 3.42, 50.92], [-6.65, -2.48, 50.37], [-10.4, -3.83, 50.31], [-9.33, -6.62, 49.64], [-7.41, 0.78, 49.22], [-4.03, 1.55, 48.21], [-9.03, -1.71, 48.14], [-8.04, -4.62, 47.5], [-11.54, -5.6, 46.99], [-5.93, -1.37, 46.68], [-6.54, 2.12, 46.44], [-9.0, -6.11, 44.87], [-9.59, -2.58, 44.75], [-4.02, 1.57, 44.43], [-7.55, 0.57, 43.99], [-6.53, -2.3, 43.43], [-11.51, -5.55, 43.13], [-8.08, -4.68, 42.09], [-6.25, 2.58, 41.79], [-5.24, -0.3, 41.23], [-8.77, -1.29, 40.78], [-10.0, -7.64, 40.47], [-10.59, -4.12, 40.35], [-6.23, -1.83, 38.67], [-6.82, 1.7, 38.55], [-8.05, -4.65, 38.23], [-11.58, -5.65, 37.78], [-3.76, 1.98, 37.23], [-8.74, -1.27, 36.92], [-5.3, -0.4, 35.89], [-10.28, -3.64, 35.59], [-9.27, -6.52, 35.03], [-6.0, 2.99, 34.58], [-7.23, -3.36, 34.26], [-7.82, 0.16, 34.14], [-10.26, -8.04, 32.5], [-10.85, -4.54, 32.36], [-5.25, -0.33, 32.04], [-8.75, -1.29, 31.54], [-7.77, -4.19, 30.94], [-5.95, 3.06, 30.69], [-9.32, -6.63, 29.72], [-7.45, 0.66, 29.29], [-6.45, -2.25, 28.77], [-10.29, -3.19, 28.73], [-4.33, 1.14, 28.06], [-11.8, -5.96, 27.99], [-8.99, 2.77, 50.87], [-1.65, 0.8, 50.92], [-10.71, 0.14, 50.37], [-6.35, -6.46, 50.31], [-13.38, -3.99, 49.64], [-3.36, -1.85, 49.22], [-8.09, 4.18, 48.21], [-4.98, -4.34, 48.14], [-12.09, -2.0, 47.5], [-7.49, -8.22, 46.99], [-9.98, 1.25, 46.68], [-2.49, -0.5, 46.44], [-13.05, -3.48, 44.87], [-5.54, -5.21, 44.75], [-8.07, 4.19, 44.43], [-3.49, -2.05, 43.99], [-10.59, 0.32, 43.43], [-7.46, -8.17, 43.13], [-12.13, -2.05, 42.09], [-2.2, -0.05, 41.79], [-9.29, 2.33, 41.23], [-4.72, -3.92, 40.78], [-14.05, -5.02, 40.47], [-6.54, -6.74, 40.35], [-10.28, 0.8, 38.67], [-2.76, -0.93, 38.55], [-12.1, -2.03, 38.23], [-7.52, -8.27, 37.78], [-7.81, 4.6, 37.23], [-4.69, -3.89, 36.92], [-9.36, 2.23, 35.89], [-6.23, -6.27, 35.59], [-13.32, -3.89, 35.03], [-1.95, 0.36, 34.58], [-11.28, -0.74, 34.26], [-3.76, -2.46, 34.14], [-14.32, -5.44, 32.54], [-6.82, -7.14, 32.36], [-9.32, 2.31, 32.04], [-4.71, -3.93, 31.56], [-11.84, -1.59, 31.07], [-1.89, 0.4, 30.71], [-13.45, -4.06, 29.8], [-3.41, -1.98, 29.36], [-10.47, 0.44, 28.73], [-5.86, -5.95, 28.62], [-8.34, 3.76, 27.87], [-7.74, -8.69, 28.04]], "largest_force_eV_per_A": 0.071}, "notes_on_the_results": {"warnings": ["RbN₃'s bare levels, and so the dipole, are those of its partly filled plane, and may be far from a real surface's. So may the line-up, where the crystals hardly bond.", "The joined cell has rearranged, moving an atom of N in RbN₃ by 3.1 Å, and another search could end elsewhere."]}, "run_times": ["structure search with the learned potential PET-MAD and D3 (224 atoms): 1,021 s on 16 vCPUs (AMD EPYC).", "r²SCAN+rVV10 potentials and edges of a bulk crystal in our DFT code, 2 runs (8 to 12 atoms): 7 s each on 16 vCPUs (AMD EPYC).", "HSE06 band edges of a bulk crystal in our DFT code, 2 runs (8 to 12 atoms): 7 to 13 s each on 16 vCPUs (AMD EPYC).", "r²SCAN+rVV10 relaxation of a slab in our DFT code (224 atoms): 1,745 s on 16 vCPUs (AMD EPYC).", "r²SCAN+rVV10 single point of a slab in our DFT code, 5 runs (96 to 224 atoms): 43 to 294 s each on 16 vCPUs (AMD EPYC).", "r²SCAN+rVV10 relaxation of a slab in our DFT code, 4 runs (96 to 224 atoms): 104 to 1,622 s each on 16 vCPUs (AMD EPYC)."]}